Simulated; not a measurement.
{"property": "nucleation of a metal on a surface: a small cluster, flat against heaped", "metal": "In", "atoms": 3, "substrate": "θ-TaN(0001), with a full layer of NH in the places of the next N", "series": ["In clusters on θ-TaN(0001), with a full layer of NH in the places of the next N, by the number of atoms", "Clusters of 3 atoms on θ-TaN(0001), with a full layer of NH in the places of the next N, by the metal", "Clusters of 3 In atoms, by the substrate"], "slab": "The slab was cut from the bulk crystal, with 7 atomic layers, and Ta outermost on both sides before its top was covered. The lowest 3 are held at the bulk's places. Its cell has 108 atoms. θ-TaN has the structure of WC, and isn't the usual hexagonal phase, ε. Barrier films are mostly cubic or amorphous. The full, ordered layer is an idealised ending.", "method": "Plane-wave PAW DFT, with a dipole correction, a 3×3 k-mesh and 0.15 eV of Gaussian smearing, from which the energies are extrapolated to none. PBEsol (cutoff 510 eV) chose the structures. r²SCAN+rVV10 (510 eV) and RPBE (510 eV) relaxed those again wherever they give a value, with no wider search. All are on r²SCAN+rVV10's lattice. In the DFT code each final energy had a search for lower electronic states with collinear spins, which doesn't try every magnetic order. There is no spin–orbit, zero-point or thermal term, and no vibrations were calculated. The free atom is in each method's lowest state, which needn't be the real atom's.", "search": "The learned potentials PET-MAD-S v1.6.0 and PET-OMat-S v1.0.0 (with D3) and a third one relaxed 434 random, grown and altered starts, some of them as deep as the lone adatom, and any that split or came within 4.3 Å of its periodic image was dropped. PBEsol at 450 eV on a 2×2 k-mesh shifted off Γ began to relax 25 of their low structures, and went on with 8, of which 4 had the full settings. A potential also chose some of the relaxations' steps, but every structure here ends on DFT's own forces (at most 0.06 eV/Å, or 0.08 in the other relaxed methods).", "definitions": "A cluster is heaped if an atom sits on top of others, or stands over 1.2 Å above one and clearly further from the slab, so an upright one counts. Any other is called flat, and can be tilted, puckered or even three-dimensional. Either may be a saddle. One under which a bond of the slab has parted counts apart, as reacted. Reactions, alloying and defects weren't searched for. But for their difference, the energies are of the lower of flat and heaped, and a positive binding is a gain.", "known_errors": "This method missed our own marks against measurements. In r²SCAN+rVV10, dimers' binding on metals had a median error of 47% (0.09 eV; always guessing the measured median gives 34%), too strong in 6 of 14, with the right sign in 10 of 11 changes over 0.1 eV. Lone atoms' binding, nearly all on metals, had a median error of 26% (0.53 eV; always guessing the measured median gives 15%), too strong in 21 of 26, with the right sign in 48 of 62 changes over 0.1 eV. Whether the flat cluster of six is the lower gave the observed wetting in 50 of 59 pairs, and wrongly said 'wets' in 9 and 'does not wet' in 0, while guessing that metals alone are wetted gets 50. No nitride, silica or passivated face was among these. A search of twice the effort from another seed, on 25 random pairs of this sort, ended over 0.1 eV lower for 8 of 129 structures and as much higher for 1 (by at most 1.2 eV, or 11% of that one's binding against free atoms). It found 6 forms that the first hadn't, and missed 3. With a denser mesh (and a metal one layer thicker) or a wider sheet, the binding per atom of 12 clusters of four against free atoms moved by at most 0.09 eV (2%). Heaped less flat moved by at most 0.11 eV (10% of its mean size), but for one case whose new search missed the lowest heap, by 2.0 eV.", "doubts": ["Some of these results are doubtful; see the notes after them."], "energies_eV": {"heaped less flat, for the whole cluster (positive if flat is lower)": {"PBEsol": 0.21, "r²SCAN+rVV10": 0.22, "RPBE": -0.1}, "binding per atom, against lone adatoms": {"PBEsol": -0.17, "r²SCAN+rVV10": -0.21, "RPBE": -0.19}, "binding of the last atom, against a lone adatom": {"PBEsol": -0.27, "r²SCAN+rVV10": -0.32, "RPBE": -0.3}, "binding per atom, against free atoms": {"PBEsol": 1.84, "r²SCAN+rVV10": 1.93, "RPBE": 0.99}}, "agreement_on_the_sign": {"heaped less flat, for the whole cluster (positive if flat is lower)": "the methods disagree", "binding per atom, against lone adatoms": "all 3 methods agree"}, "structures_in_PBEsol": {"surface_cell_ang": [[10.15, 0.0], [-5.07, 8.79]], "flat": {"shape": "planar", "raised_atoms": 0, "distances_between_neighbours_ang": [3.1, 3.16], "each_atom's_nearest_in_the_slab_ang": ["H 2.39, N 2.47, N 2.52, N 2.53, H 2.58, H 2.58", "H 2.39, H 2.40, N 2.46, N 2.48, N 2.58, H 2.61", "H 2.37, H 2.41, N 2.46, N 2.52, N 2.52, H 2.61"], "heights_over_the_clean_slab's_highest_atom_but_H_ang": [1.95, 1.9, 1.9], "largest_move_of_a_slab_atom_but_H_ang": 0.15, "bader_charge_e": 1.49, "atoms'_Hirshfeld_moments_muB": [0.0, 0.0, 0.0], "moment_of_the_cell_muB": 0.0, "work_function_eV": 3.37, "binding_within_the_cluster_lifted_off_and_frozen_eV": 3.03, "binding_of_that_frozen_cluster_to_the_slab_eV": 2.5, "distance_to_its_periodic_image_ang": 4.8, "atoms_from_its_middle_ang": ["In -0.01 -1.10 0.03", "In 2.66 0.47 -0.01", "In -2.65 0.63 -0.02"], "nearest_slab_atoms_ang": ["H -4.83 0.45 -0.94", "H 3.51 2.49 -0.97", "H 0.97 -3.02 -0.99", "H 3.55 -1.53 -0.98", "H -1.60 2.56 -0.99", "N -1.75 2.01 -1.84", "N 3.34 -1.03 -1.85", "N 0.78 -2.50 -1.85", "N 3.33 2.00 -1.85", "N 0.77 0.47 -1.77", "N -4.36 0.49 -1.86", "N -1.78 -0.96 -1.77", "H -2.23 -1.68 -1.15", "H 0.39 1.18 -1.10", "Ta -2.63 0.49 -3.09", "Ta 2.46 0.49 -3.09", "Ta -0.10 -0.99 -3.09", "H -4.33 3.39 -0.89"]}, "heaped": {"shape": "planar", "raised_atoms": 1, "distances_between_neighbours_ang": [3.05, 3.05, 3.25], "each_atom's_nearest_in_the_slab_ang": ["N 2.24, N 2.24, N 2.47, H 2.50, H 2.53, H 2.56", "N 2.24, N 2.24, N 2.47, H 2.50, H 2.53, H 2.56", "H 3.60"], "heights_over_the_clean_slab's_highest_atom_but_H_ang": [1.7, 1.7, 4.22], "largest_move_of_a_slab_atom_but_H_ang": 0.17, "bader_charge_e": 1.46, "atoms'_Hirshfeld_moments_muB": [0.0, 0.0, 0.2], "moment_of_the_cell_muB": 0.2, "work_function_eV": 3.14, "binding_within_the_cluster_lifted_off_and_frozen_eV": 3.31, "binding_of_that_frozen_cluster_to_the_slab_eV": 2.01, "distance_to_its_periodic_image_ang": 7.5, "atoms_from_its_middle_ang": ["In 1.32 0.96 -0.84", "In -1.49 -0.66 -0.84", "In 0.17 -0.30 1.68"], "nearest_slab_atoms_ang": ["N 2.90 0.78 -2.42", "N -2.13 -2.12 -2.42", "N 0.39 2.25 -2.42", "N -2.14 0.79 -2.42", "N 0.43 -0.74 -2.39", "H -0.04 2.87 -1.71", "H -2.47 1.47 -1.71", "H -2.46 -2.83 -1.74", "H 3.68 0.71 -1.74", "H 0.81 -1.39 -1.69", "H 2.95 3.71 -1.49", "H -4.69 -0.70 -1.49", "Ta 2.08 2.28 -3.74", "Ta -3.02 -0.67 -3.74", "Ta -0.46 0.80 -3.72"]}}, "lone_adatom": {"binding_against_the_free_atom_eV": {"PBEsol": 2.01, "r²SCAN+rVV10": 2.14, "RPBE": 1.17}, "in_PBEsol": {"each_atom's_nearest_in_the_slab_ang": ["N 2.38, N 2.38, N 2.38, H 2.48, H 2.48, H 2.48"], "heights_over_the_clean_slab's_highest_atom_but_H_ang": [1.74], "largest_move_of_a_slab_atom_but_H_ang": 0.07, "bader_charge_e": 0.61, "atoms'_Hirshfeld_moments_muB": [0.0], "moment_of_the_cell_muB": 0.0, "work_function_eV": 3.23}}, "free_atom's_unpaired_electrons": {"PBEsol": 1.0, "r²SCAN+rVV10": 1.0, "RPBE": 1.0}, "clean_slab_in_PBEsol": {"work_function_eV": 2.85}, "other_runs": "Those of the lone adatom, the clean slab and the other references are in this pair's record of two atoms, and each smaller cluster's in its own.", "notes_on_the_results": {"doubts": ["The program questioned the state or energy of the lone adatom in r²SCAN+rVV10 (unconfirmed_state), the flat cluster of 2 in r²SCAN+rVV10 (unconfirmed_state), the heaped cluster of 2 in r²SCAN+rVV10 (lower_energy_magnetic_state, unconfirmed_state), the flat cluster in r²SCAN+rVV10 (unconfirmed_state) and the clean slab in r²SCAN+rVV10 (lower_energy_magnetic_state).", "The clean slab is magnetic in r²SCAN+rVV10, which may be an artefact, and the energies there include whatever of that magnetism the metal quenches."]}, "run_times": ["relaxations with a learned potential, and not DFT, 4 runs (111 atoms): 1 to 19 s each on one shared H100.", "search for a cluster's structures on the learned potential PET-MAD-S v1.6.0 (111 atoms): 504 s on 8 vCPUs (Intel Xeon).", "search for a cluster's structures on the learned potential PET-OMat-S v1.0.0 (111 atoms): 256 s on 8 vCPUs (Intel Xeon).", "PBEsol points of a first look at a cluster, in the DFT code, 5 runs (111 atoms): 86 to 136 s each on 8 vCPUs (AMD EPYC, AMD EPYC 9755).", "PBEsol points of a first look at a cluster (first steps chosen on PET-MAD-S v1.6.0, corrected to them), in the DFT code, 10 runs (111 atoms): 111 to 240 s each on 8 vCPUs (AMD EPYC, Intel Xeon).", "PBEsol points of a first look at a cluster (first steps chosen on PET-OMat-S v1.0.0, corrected to them), in the DFT code, 10 runs (111 atoms): 95 to 284 s each on 8 vCPUs (AMD EPYC, AMD EPYC 9755, Intel Xeon).", "PBEsol points that relax a cluster (first steps chosen on PET-OMat-S v1.0.0, corrected to them), in the DFT code (111 atoms): 706 s on 8 vCPUs (Intel Xeon).", "PBEsol points that relax a cluster (first steps chosen on PET-MAD-S v1.6.0, corrected to them), in the DFT code, 3 runs (111 atoms): 279 to 512 s each on 8 vCPUs (Intel Xeon).", "PBEsol points that relax a cluster, with the search for lower states (first steps chosen on PET-OMat-S v1.0.0, corrected to them), in the DFT code (111 atoms): 353 s on 32 vCPUs (Intel Xeon).", "PBEsol points that relax a cluster, with the search for lower states, in the DFT code, 2 runs (111 atoms): 290 to 760 s each on 32 vCPUs (AMD EPYC).", "PBEsol points that relax a cluster, with the search for lower states (first steps chosen on PET-MAD-S v1.6.0, corrected to them), in the DFT code (111 atoms): 2,205 s on 32 vCPUs (Intel Xeon).", "search for a cluster's structures at the lone adatom's depth, on the learned potential PET-MAD-S v1.6.0 (111 atoms): 159 s on 16 vCPUs (AMD EPYC).", "search for a cluster's structures at the lone adatom's depth, on the learned potential PET-OMat-S v1.0.0 (111 atoms): 143 s on 16 vCPUs (AMD EPYC).", "r²SCAN+rVV10 points that relax a cluster, with the search for lower states (first steps chosen on PET-OMat-S v1.0.0, corrected to them), in the DFT code (111 atoms): 3,166 s on 32 vCPUs (Intel Xeon).", "RPBE points that relax a cluster, with the search for lower states (first steps chosen on PET-OMat-S v1.0.0, corrected to them), in the DFT code (111 atoms): 456 s on 32 vCPUs (AMD EPYC).", "PBEsol single points of a cluster lifted off its slab, with the search for lower states, in the DFT code, 2 runs (3 atoms): 33 to 57 s each on 8 vCPUs (AMD EPYC 9755, Intel Xeon).", "r²SCAN+rVV10 points that relax a cluster, with the search for lower states, in the DFT code (111 atoms): 2,421 s on 32 vCPUs (AMD EPYC).", "RPBE points that relax a cluster, with the search for lower states, in the DFT code (111 atoms): 599 s on 32 vCPUs (AMD EPYC)."]}